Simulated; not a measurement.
{"formula": "Lu5Ru2O12", "space_group": "C2/m", "property": "infrared spectrum", "method": {"name": "r²SCAN, from the harmonic vibrations at Γ and the Born charges, with those charges from Berry phases, and with the electronic permittivity in PBEsol+U (U = 3.5 eV on Ru)", "program": "dft", "known_error": "In our tests of r²SCAN on 200 measured infrared and Raman lines of 41 crystals, half of the frequencies were within 1.6% and nine in ten within 7%, soft ones worst, but no intensity was compared with a measurement; none of those tests was on a magnet."}, "notes": ["By symmetry, the optical modes are 15Ag + 12Bg, seen in Raman spectra alone; and 11Au + 16Bu, seen in infrared spectra alone.", "Only a few kinds of bond are examined in naming a mode's motion, so it may also stretch others.", "The magnetic order has less symmetry than the atoms, and the modes are averaged over its domains, so any splitting that it causes is left out.", "The lines are at their harmonic, transverse frequencies. Stability away from Γ wasn't calculated. Intensities are areas, averaged over directions and for a mole of the formula as it's written. A relative one has the largest as 100, and is null where symmetry forbids the line. Brackets give the direction of the field that is absorbed. Only the main shares of the kinetic energy are given.", "The remaining notes are on the crystal's structure and ground state.", "r²SCAN can choose the wrong magnetic order, or give one to a crystal that really has none."], "caution": "Some of these results are doubtful; see the notes after them.", "structure": {"cell": {"a": 12.175, "b": 5.56, "c": 7.276, "beta": 107.69}, "sites": [["Lu", "2a", 0, 0, 0], ["Lu", "4i", 0.3015, 0, 0.1411], ["Lu", "4i", 0.3128, 0, 0.6732], ["Ru", "4h", 0, 0.2207, 0.5], ["O", "4i", 0.0018, 0, 0.2952], ["O", "4i", 0.4988, 0, 0.3203], ["O", "8j", 0.1524, 0.252, 0.072], ["O", "8j", 0.1669, 0.2515, 0.5865]], "relaxed_in": "r²SCAN", "starting_structure": "a guess, made by putting other elements into another crystal's structure, and relaxing or resizing it with learned potentials"}, "values": {"infrared_active_lines": 27, "strongest_line_cm-1": 330, "its_intensity_km_per_mol": 2560, "total_intensity_km_per_mol": 17547, "highest_polar_longitudinal_frequency_cm-1": 798, "lines": [{"frequency_cm-1": 87, "symmetry": "Au (∥ b)", "relative_intensity": 8, "raman_active": false, "kinetic_energy": "Lu 44%, Ru 37%, O 18%"}, {"frequency_cm-1": 94, "symmetry": "Bu (⊥ b)", "relative_intensity": 1, "raman_active": false, "kinetic_energy": "Lu 74%, Ru 18%"}, {"frequency_cm-1": 106, "symmetry": "Ag", "relative_intensity": null, "raman_active": true, "kinetic_energy": "Lu 98%"}, {"frequency_cm-1": 106, "symmetry": "Bg", "relative_intensity": null, "raman_active": true, "kinetic_energy": "Lu 93%"}, {"frequency_cm-1": 112, "symmetry": "Bu (⊥ b)", "relative_intensity": 2, "raman_active": false, "kinetic_energy": "Lu 80%"}, {"frequency_cm-1": 114, "symmetry": "Au (∥ b)", "relative_intensity": 0, "raman_active": false, "kinetic_energy": "Lu 96%"}, {"frequency_cm-1": 125, "symmetry": "Ag", "relative_intensity": null, "raman_active": true, "kinetic_energy": "Lu 98%"}, {"frequency_cm-1": 132, "symmetry": "Bu (⊥ b)", "relative_intensity": 0, "raman_active": false, "kinetic_energy": "Lu 97%"}, {"frequency_cm-1": 140, "symmetry": "Au (∥ b)", "relative_intensity": 3, "raman_active": false, "kinetic_energy": "Lu 81%"}, {"frequency_cm-1": 148, "symmetry": "Ag", "relative_intensity": null, "raman_active": true, "kinetic_energy": "Lu 98%"}, {"frequency_cm-1": 165, "symmetry": "Bg", "relative_intensity": null, "raman_active": true, "kinetic_energy": "Lu 90%"}, {"frequency_cm-1": 166, "symmetry": "Ag", "relative_intensity": null, "raman_active": true, "kinetic_energy": "Lu 74%, O 26%"}, {"frequency_cm-1": 177, "symmetry": "Bu (⊥ b)", "relative_intensity": 1, "raman_active": false, "kinetic_energy": "Lu 78%"}, {"frequency_cm-1": 183, "symmetry": "Bg", "relative_intensity": null, "raman_active": true, "kinetic_energy": "Ru 84%"}, {"frequency_cm-1": 192, "symmetry": "Bu (⊥ b)", "relative_intensity": 18, "raman_active": false, "kinetic_energy": "Lu 52%, O 35%"}, {"frequency_cm-1": 204, "symmetry": "Ag", "relative_intensity": null, "raman_active": true, "kinetic_energy": "O 75%, Lu 25%"}, {"frequency_cm-1": 215, "symmetry": "Bu (⊥ b)", "relative_intensity": 19, "raman_active": false, "kinetic_energy": "Lu 52%, Ru 31%, O 17%"}, {"frequency_cm-1": 249, "symmetry": "Bg", "relative_intensity": null, "raman_active": true, "kinetic_energy": "Ru 48%, O 48%"}, {"frequency_cm-1": 268, "symmetry": "Au (∥ b)", "relative_intensity": 0, "raman_active": false, "kinetic_energy": "O 99%"}, {"frequency_cm-1": 282, "symmetry": "Bg", "relative_intensity": null, "raman_active": true, "kinetic_energy": "O 79%, Ru 19%"}, {"frequency_cm-1": 290, "symmetry": "Bu (⊥ b)", "relative_intensity": 3, "raman_active": false, "kinetic_energy": "O 75%, Ru 18%"}, {"frequency_cm-1": 299, "symmetry": "Au (∥ b)", "relative_intensity": 26, "raman_active": false, "kinetic_energy": "O 98%"}, {"frequency_cm-1": 308, "symmetry": "Bu (⊥ b)", "relative_intensity": 60, "raman_active": false, "kinetic_energy": "O 81%"}, {"frequency_cm-1": 319, "symmetry": "Bg", "relative_intensity": null, "raman_active": true, "kinetic_energy": "O 77%, Ru 20%"}, {"frequency_cm-1": 330, "symmetry": "Au (∥ b)", "relative_intensity": 100, "raman_active": false, "kinetic_energy": "O 90%"}, {"frequency_cm-1": 333, "symmetry": "Au (∥ b)", "relative_intensity": 28, "raman_active": false, "kinetic_energy": "O 94%"}, {"frequency_cm-1": 341, "symmetry": "Bu (⊥ b)", "relative_intensity": 55, "raman_active": false, "kinetic_energy": "O 86%"}, {"frequency_cm-1": 347, "symmetry": "Bg", "relative_intensity": null, "raman_active": true, "kinetic_energy": "O 95%"}, {"frequency_cm-1": 348, "symmetry": "Ag", "relative_intensity": null, "raman_active": true, "kinetic_energy": "O 99%"}, {"frequency_cm-1": 367, "symmetry": "Ag", "relative_intensity": null, "raman_active": true, "kinetic_energy": "Ru 81%, O 18%"}, {"frequency_cm-1": 377, "symmetry": "Au (∥ b)", "relative_intensity": 5, "raman_active": false, "kinetic_energy": "O 96%"}, {"frequency_cm-1": 390, "symmetry": "Bg", "relative_intensity": null, "raman_active": true, "kinetic_energy": "O 100%"}, {"frequency_cm-1": 397, "symmetry": "Ag", "relative_intensity": null, "raman_active": true, "kinetic_energy": "O 97%"}, {"frequency_cm-1": 405, "symmetry": "Bg", "relative_intensity": null, "raman_active": true, "kinetic_energy": "O 99%", "motion": "stretches Ru–O"}, {"frequency_cm-1": 405, "symmetry": "Au (∥ b)", "relative_intensity": 22, "raman_active": false, "kinetic_energy": "O 85%", "motion": "stretches Ru–O"}, {"frequency_cm-1": 420, "symmetry": "Bu (⊥ b)", "relative_intensity": 79, "raman_active": false, "kinetic_energy": "O 92%"}, {"frequency_cm-1": 427, "symmetry": "Bg", "relative_intensity": null, "raman_active": true, "kinetic_energy": "O 99%"}, {"frequency_cm-1": 428, "symmetry": "Bu (⊥ b)", "relative_intensity": 21, "raman_active": false, "kinetic_energy": "O 95%"}, {"frequency_cm-1": 472, "symmetry": "Ag", "relative_intensity": null, "raman_active": true, "kinetic_energy": "O 95%"}, {"frequency_cm-1": 474, "symmetry": "Bu (⊥ b)", "relative_intensity": 15, "raman_active": false, "kinetic_energy": "O 90%", "motion": "stretches Ru–O"}, {"frequency_cm-1": 478, "symmetry": "Ag", "relative_intensity": null, "raman_active": true, "kinetic_energy": "O 94%"}, {"frequency_cm-1": 496, "symmetry": "Bg", "relative_intensity": null, "raman_active": true, "kinetic_energy": "O 99%", "motion": "stretches Ru–O"}, {"frequency_cm-1": 511, "symmetry": "Bu (⊥ b)", "relative_intensity": 16, "raman_active": false, "kinetic_energy": "O 92%"}, {"frequency_cm-1": 516, "symmetry": "Au (∥ b)", "relative_intensity": 0, "raman_active": false, "kinetic_energy": "O 99%", "motion": "stretches Ru–O"}, {"frequency_cm-1": 528, "symmetry": "Ag", "relative_intensity": null, "raman_active": true, "kinetic_energy": "O 94%", "motion": "stretches Ru–O"}, {"frequency_cm-1": 539, "symmetry": "Ag", "relative_intensity": null, "raman_active": true, "kinetic_energy": "O 99%"}, {"frequency_cm-1": 539, "symmetry": "Au (∥ b)", "relative_intensity": 83, "raman_active": false, "kinetic_energy": "O 98%", "motion": "stretches Ru–O"}, {"frequency_cm-1": 557, "symmetry": "Ag", "relative_intensity": null, "raman_active": true, "kinetic_energy": "O 100%"}, {"frequency_cm-1": 578, "symmetry": "Bu (⊥ b)", "relative_intensity": 10, "raman_active": false, "kinetic_energy": "O 97%"}, {"frequency_cm-1": 629, "symmetry": "Bg", "relative_intensity": null, "raman_active": true, "kinetic_energy": "O 88%", "motion": "stretches Ru–O"}, {"frequency_cm-1": 632, "symmetry": "Bu (⊥ b)", "relative_intensity": 69, "raman_active": false, "kinetic_energy": "O 92%", "motion": "stretches Ru–O"}, {"frequency_cm-1": 710, "symmetry": "Ag", "relative_intensity": null, "raman_active": true, "kinetic_energy": "O 100%", "motion": "stretches Ru–O"}, {"frequency_cm-1": 763, "symmetry": "Bu (⊥ b)", "relative_intensity": 40, "raman_active": false, "kinetic_energy": "O 87%", "motion": "stretches Ru–O"}, {"frequency_cm-1": 834, "symmetry": "Ag", "relative_intensity": null, "raman_active": true, "kinetic_energy": "O 99%", "motion": "stretches Ru–O"}]}, "ground_state": {"method": "r²SCAN", "program": "dft", "energy_above_hull_meV_per_atom": 0, "magnetic_order": "antiferromagnetic"}, "notes_on_the_results": {"notes": ["HSE06 gave no electronic permittivity. The hybrid's run starts from a semilocal one with whole bands filled, and that did not reach self-consistency, as can happen where it has no gap. So PBEsol stood in for HSE06, with a U of 3.5 eV on Ru. In our tests PBEsol+U's value was 8 to 34% above HSE06's in seven magnets, and 81% in one with a narrow gap, so it doesn't compare well with another crystal's in HSE06.", "The second strongest line, at 539 cm⁻¹, is 83% as strong as the strongest, so a small error could make them change places.", "The Born charges, as means over directions and each element's atoms, are 3.94 for Lu, 4.07 for Ru and −2.32 for O. A line's dipole needn't follow from the mean Born charges, since their principal values run from 2.87 to 5.20 for Lu, from 2.29 to 5.06 for Ru and from −4.37 to −0.76 for O.", "The remaining notes are on the crystal's structure and ground state.", "Without a U, the gap in r²SCAN of a compound with moments on an open d shell can be several times too narrow.", "The ground state leaves out spin–orbit coupling, which is strong on Ru, and can change or remove the moments, and with them the order and any gap."]}, "run_times": {"this_property": ["r²SCAN finite-difference Γ-point phonons with their ground state (38 atoms, 90 k-points, spin-polarised): 5.8 h on 16 vCPUs (AMD EPYC).", "r²SCAN single point with Berry-phase polarisation, 58 runs (38 atoms, 120 k-points, spin-polarised): 11 to 31 min each on 16 vCPUs (AMD EPYC), summing to 17 h.", "HSE06 single point (38 atoms, 18 k-points, spin-polarised): 1.7 min on 16 vCPUs (AMD EPYC).", "HSE06 DFPT permittivity and Born charges with their ground state, with its SCF unconverged, 2 runs (38 atoms, 18 k-points, spin-polarised): 6.2 to 8.9 min each on 32 vCPUs (AMD EPYC).", "PBEsol+U single point, 5 runs (38 atoms, spin-polarised): from 18 s to 2.2 min (both of those: 24 k-points) on 16 vCPUs (AMD EPYC), summing to 4.0 min.", "PBEsol+U search for the lowest filling of the orbitals (38 atoms, 8 k-points, spin-polarised, light settings): 6.3 min on 4 vCPUs (AMD EPYC).", "PBEsol+U single point with band energies, 2 runs (38 atoms, 90 k-points, spin-polarised): 58 s (bands at 29 k-points) and 2.0 min (bands at 134 k-points) on 16 vCPUs (AMD EPYC).", "PBEsol+U DFPT permittivity and Born charges with their ground state (38 atoms, 90 k-points, 144-point k-mesh for the field's response in a reduced basis, spin-polarised): 21 min on 32 vCPUs (AMD EPYC).", "Together these used 390 vCPU-hours."]}}